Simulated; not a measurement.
{"material": "Pm-3m ErMg(100) on R-3m LaCuO₂(01-12)", "family": "metals on semiconductors and insulators", "design": {"substrate": "LaCuO2", "film": "ErMg", "fit": 1}, "method": "One abrupt interface between two stoichiometric slabs in vacuum, at 0 K, with the film strained to the substrate. Indices are on the axes of each space group's standard setting. Each crystal was relaxed beforehand in r²SCAN+rVV10 in VASP. The learned potential PET-MAD ranked its faces and endings, and with D3 chose the arrangement, and but for magnetic metals and some other magnets set the film's thinning and inner displacements and each slab's far face, which DFT holds as they are. r²SCAN+rVV10 in our DFT code (PAW, 480 eV, dipole correction) relaxed up to 6 Å on each side of the interface, and the same atoms of each slab alone, for up to three pairs of endings. The values are those of the pair with the highest work of separation less the cost of its two cuts, which is the potential's less what the bare slabs gain in DFT. Band edges are those of the unstrained bulk crystals in HSE06, plus any spin–orbit shift from r²SCAN in VASP, lined up by the atoms' potentials in each slab's middle, and followed to the interface along any field there.", "check_against_measurements": {"summary": "The barriers were compared with published measurements on 249 pairs, whatever face was measured and with a pair's two barriers related by its measured gap, and were 0.45 eV off for electrons and 0.53 for holes (root mean square), with the largest misses on wide gaps. Their differences between two substrates under one metal beat predicting none, though for electrons only narrowly without the gaps of over 5 eV, but those between two metals on one substrate didn't: they were 0.44 eV off against 0.38, though 70% of those measured at 0.2 eV or more had the right sign. The works were compared with those of 62 pairs, mostly from liquid drops on ceramics or glass and then raised by 28% (the median by which the solid metals' calculated surface energies exceed their liquids' measured surface tensions), and were 0.76 J/m² too high on average, most of all on nitrides, SiC and diamond, and their differences were worse than predicting none (1.04 against 0.54 J/m²). The dipole is unchecked. Where two metals' barriers were calculated to differ by 0.65 eV or more, the measured difference was typically a third of that, so a ranking of metals is the calculation's, and may not hold in real contacts. The 25 electron barriers that were calculated at 0.6 eV or less, with 1.5 eV or more for holes, were 0.5 eV too low on average. About a fifth of the library was added after this comparison: most of its magnets, ordered alloys and semimetals, every crystal of over 24 atoms, and those with Pr, Nd or a noble gas. Eleven electron barriers with those metals, seven of them Cr's, were then 0.77 eV off, or 0.43 without Cr on BN, which was 2.2 eV too low. Three more were stopped unfinished.", "properties": {"electron barrier": {"bar": "missed, with an error in a change of substrate of 0.63 eV, against a bar of 0.40 and 1.31 for predicting no change", "least_change_taken_as_resolved": "0.65 eV"}, "hole barrier": {"bar": "missed, with an error in a change of substrate of 0.80 eV, against a bar of 0.40 and 1.71 for predicting no change", "least_change_taken_as_resolved": "0.8 eV"}}, "failed": {"a barrier's change between two metals on one substrate": "an error of 0.44 eV, against a bar of 0.40 and 0.38 for predicting no change", "work of separation": "an error in a change of 1.04 J/m², against a bar of 0.45 and 0.54 for predicting no change"}}, "known_limit": "Against measurements of liquid metals on crystals with a gap, this method's works of separation did worse than predicting no change. They are those of ideal, clean faces, and can be many times the measured ones, above all on diamond, SiC and nitrides. Where our DFT code holds a lanthanide's 4f shell in the core, it uses pslibrary's PAW files with an added f projector. That projector was set by agreement with VASP, so a repeat in VASP isn't wholly independent. Our DFT code often warns that a k-mesh, which is shifted off Γ, lacks the crystal's symmetry. For 107 bulk crystals with that warning, the HSE06 gaps were within 0.1 eV of VASP's. Its effect on the slabs is untested.", "warnings": ["The 4f electrons of Er are held in the core, as for a trivalent atom, by pslibrary's PAW files with an added f projector that was set by agreement with VASP.", "Nothing tests how far the two crystals would react in time, or whether this interface could be grown. Other faces, endings or oxygen contents can give very different values."], "caution": "Some of these results are doubtful; see the notes after them.", "substrate": {"formula": "LaCuO2", "space_group": "R-3m", "lattice_lengths_A": [3.832, 3.832, 16.906], "face": "(01-12)", "cells_in_the_ending": 1, "outer_planes_before_relaxing": "O, LaCu at 0.7 Å, O at 1.3 Å", "on_the_relaxed_bare_face": "each element's outermost atom lies at a depth of 0.0 Å for O, 0.5 Å for La and 0.6 Å for Cu", "hse06_gap_eV": 3.82, "r2scan_rvv10_gap_without_spin_orbit_coupling_eV": 2.72, "spin_orbit_coupling_included": true, "bare_ionisation_energy_eV": 5.32, "bare_electron_affinity_eV": 1.5}, "film": {"formula": "ErMg", "space_group": "Pm-3m", "lattice_lengths_A": [3.749, 3.749, 3.749], "face": "(100)", "cells_in_the_ending": 1, "outer_planes_before_relaxing": "Er, Mg at 1.9 Å", "on_the_relaxed_bare_face": "each element's outermost atom lies at a depth of 0.0 Å for Er and 1.8 Å for Mg", "note": "The lattice lengths are the unstrained crystal's, and the bare levels the strained film's.", "bare_work_function_eV": 3.08}, "fit": "5 cells of ErMg(100) on 3 of LaCuO₂(01-12), with [010] along [2-1-10], in 69.6 Å² and 112 atoms; the film is strained by +2.2% and −3.1% in the plane and +0.6% along its normal", "values": {"electron_barrier_eV": 0.51, "hole_barrier_eV": 3.3, "work_of_separation_J_per_m2": 1.68, "shortest_distance_across_A": 2.1, "interface_dipole_eV": 1.06}, "standard_errors": {}, "definitions": {"electron_barrier_eV": "The substrate's conduction edge less the Fermi level.", "hole_barrier_eV": "The Fermi level less the substrate's valence edge.", "work_of_separation_J_per_m2": "The energy to part the interface into two relaxed slabs, with the film still strained.", "shortest_distance_across_A": "The shortest distance between an atom of the substrate and one of the film.", "interface_dipole_eV": "How far joining raises the film's levels against the substrate's, from where a common vacuum level puts them."}, "search": ["the learned potential PET-MAD, with D3's dispersion, relaxed 32 placings of 2 pairs of endings, and has a work of separation of 1.76 J/m² for this one", "LaCuO₂ ends, before relaxing and in one cell of its face, in O, LaCu at 0.7 Å, O at 1.3 Å", "ErMg ends, before relaxing and in one cell of its face, in Er, Mg at 1.9 Å", "the potential has no spin, and was given Y in place of Er"], "other_endings": ["in the same DFT with ErMg ending in Mg, Er at 1.9 Å, which ranks 0.67 J/m² behind: electron barrier 0.71 eV, hole barrier 3.10 eV, dipole +1.33 eV and work of separation 1.02 J/m², with a bare work function of 3.55 eV for ErMg and Mg–O nearest across (its joined cell's furthest atom, of Mg, moved 0.57 Å)"], "bonding": "shortest distance across 2.10 Å (Er–O, the film's atom first); contacts within 1.17 times their covalent radii and 0.7 Å of both atoms' shortest: Er–O 7.2 per nm² at 2.10–2.27 Å, Er–Cu 4.3 per nm² at 2.67–2.75 Å", "structure": {"cell_A": [[3.832, 0.0, 0.0], [0.0, 18.162, 0.0], [0.0, 0.0, 46.08]], "symbols": "O La Cu O O La Cu O O La Cu O O La Cu O O La Cu O O La Cu O O La Cu O O La Cu O O La Cu O O La Cu O O La Cu O O La Cu O O La Cu O O La Cu O O La Cu O O La Cu O O La Cu O O La Cu O Mg Er Mg Er Mg Er Mg Er Mg Er Mg Er Mg Er Mg Er Mg Er Mg Er Mg Er Mg Er Mg Er Mg Er Mg Er Mg Er Mg Er Mg Er Mg Er Mg Er", "substrate_atoms": 72, "positions_from_the_learned_potential_A": [[0.0, 4.65, 6.9], [1.92, 5.85, 7.38], [0.01, 2.96, 7.47], [0.01, 1.24, 7.98], [1.92, 5.86, 9.73], [0.0, 1.18, 10.37], [1.92, 4.19, 10.4], [1.92, 2.51, 11.04], [0.0, 1.06, 12.81], [1.92, 2.42, 13.46], [0.0, 5.44, 13.46], [3.83, 3.77, 14.12], [1.92, 2.28, 15.9], [0.0, 3.63, 16.55], [1.92, 0.6, 16.55], [1.92, 4.98, 17.21], [0.01, 3.52, 19.03], [1.92, 4.94, 19.6], [0.0, 1.88, 19.73], [3.82, 0.25, 20.54], [1.93, 5.37, 21.95], [3.81, 0.81, 22.85], [2.12, 4.26, 23.53], [1.9, 2.1, 23.48], [0.0, 10.7, 6.9], [1.92, 11.9, 7.38], [0.01, 9.02, 7.47], [0.01, 7.3, 7.98], [1.92, 11.91, 9.73], [0.0, 7.24, 10.37], [1.92, 10.24, 10.4], [1.92, 8.56, 11.04], [0.0, 7.12, 12.81], [1.92, 8.47, 13.46], [0.0, 11.5, 13.46], [3.83, 9.82, 14.12], [1.92, 8.33, 15.9], [0.0, 9.68, 16.55], [1.92, 6.66, 16.55], [1.92, 11.03, 17.21], [3.83, 9.75, 19.01], [1.91, 11.09, 19.55], [0.01, 8.05, 19.57], [0.01, 6.34, 20.12], [1.91, 10.94, 22.0], [0.02, 6.6, 22.45], [1.92, 9.32, 22.78], [1.91, 7.87, 23.95], [0.0, 16.76, 6.9], [1.92, 17.96, 7.38], [0.01, 15.07, 7.47], [0.01, 13.35, 7.98], [1.92, 17.96, 9.73], [0.0, 13.29, 10.37], [1.92, 16.29, 10.4], [1.92, 14.62, 11.04], [0.0, 13.17, 12.81], [1.92, 14.52, 13.46], [0.0, 17.55, 13.46], [3.83, 15.88, 14.12], [1.92, 14.38, 15.9], [0.0, 15.74, 16.55], [1.92, 12.71, 16.55], [1.92, 17.09, 17.21], [3.83, 15.84, 19.06], [1.91, 17.16, 19.56], [3.83, 14.17, 19.74], [3.83, 12.46, 20.32], [1.9, 17.33, 23.32], [3.82, 12.28, 22.64], [1.9, 15.48, 23.17], [1.9, 13.64, 23.42], [3.81, 0.74, 39.18], [1.89, 2.56, 37.19], [3.81, 0.74, 35.24], [1.89, 2.56, 33.32], [3.81, 0.74, 31.44], [1.88, 2.55, 29.51], [3.8, 0.73, 27.47], [1.85, 2.6, 25.62], [3.81, 15.27, 39.18], [1.89, 17.09, 37.19], [3.81, 15.27, 35.24], [1.89, 17.09, 33.32], [3.81, 15.27, 31.44], [1.89, 17.09, 29.5], [3.81, 15.32, 27.52], [1.89, 17.13, 25.53], [3.81, 11.64, 39.18], [1.89, 13.46, 37.19], [3.81, 11.64, 35.24], [1.89, 13.46, 33.32], [3.81, 11.64, 31.44], [1.89, 13.44, 29.47], [3.81, 11.58, 27.42], [1.9, 13.51, 25.6], [3.81, 8.01, 39.18], [1.89, 9.82, 37.19], [3.81, 8.01, 35.24], [1.89, 9.82, 33.32], [3.81, 8.01, 31.44], [1.89, 9.84, 29.49], [3.81, 7.99, 27.62], [1.9, 9.62, 25.54], [3.81, 4.38, 39.18], [1.89, 6.19, 37.19], [3.81, 4.38, 35.24], [1.89, 6.19, 33.32], [3.81, 4.38, 31.44], [1.89, 6.2, 29.54], [3.8, 4.42, 27.64], [1.91, 6.25, 25.6]], "relaxed_positions_A": [[0.0, 4.65, 6.9], [1.92, 5.85, 7.38], [0.01, 2.96, 7.47], [0.01, 1.24, 7.98], [1.92, 5.86, 9.73], [0.0, 1.18, 10.37], [1.92, 4.19, 10.4], [1.92, 2.51, 11.04], [0.0, 1.06, 12.81], [1.92, 2.42, 13.46], [0.0, 5.44, 13.46], [3.83, 3.77, 14.12], [1.92, 2.28, 15.9], [0.0, 3.63, 16.55], [1.92, 0.6, 16.55], [1.92, 4.98, 17.21], [0.01, 3.41, 19.03], [1.92, 4.86, 19.67], [0.0, 1.76, 19.7], [3.83, 0.13, 20.51], [1.93, 5.41, 21.98], [3.82, 0.61, 22.91], [1.93, 4.5, 23.71], [1.9, 1.87, 23.54], [0.0, 10.7, 6.9], [1.92, 11.9, 7.38], [0.01, 9.02, 7.47], [0.01, 7.3, 7.98], [1.92, 11.91, 9.73], [0.0, 7.24, 10.37], [1.92, 10.24, 10.4], [1.92, 8.56, 11.04], [0.0, 7.12, 12.81], [1.92, 8.47, 13.46], [0.0, 11.5, 13.46], [3.83, 9.82, 14.12], [1.92, 8.33, 15.9], [0.0, 9.68, 16.55], [1.92, 6.66, 16.55], [1.92, 11.03, 17.21], [3.83, 9.63, 18.96], [1.91, 10.96, 19.61], [0.0, 7.94, 19.52], [0.01, 6.25, 20.09], [1.91, 10.98, 22.01], [0.01, 6.66, 22.5], [1.91, 9.37, 22.81], [1.9, 7.93, 24.02], [0.0, 16.76, 6.9], [1.92, 17.96, 7.38], [0.01, 15.07, 7.47], [0.01, 13.35, 7.98], [1.92, 17.96, 9.73], [0.0, 13.29, 10.37], [1.92, 16.29, 10.4], [1.92, 14.62, 11.04], [0.0, 13.17, 12.81], [1.92, 14.52, 13.46], [0.0, 17.55, 13.46], [3.83, 15.88, 14.12], [1.92, 14.38, 15.9], [0.0, 15.74, 16.55], [1.92, 12.71, 16.55], [1.92, 17.09, 17.21], [3.83, 15.73, 18.98], [1.91, 16.99, 19.64], [3.83, 14.05, 19.65], [3.83, 12.35, 20.23], [1.9, 17.21, 23.46], [3.83, 12.38, 22.6], [1.91, 15.36, 23.28], [1.91, 13.52, 23.59], [3.81, 0.75, 39.05], [1.9, 2.56, 37.05], [3.82, 0.75, 35.1], [1.9, 2.56, 33.19], [3.81, 0.75, 31.3], [1.9, 2.57, 29.4], [3.81, 0.74, 27.45], [1.89, 2.53, 25.53], [3.81, 15.28, 39.05], [1.9, 17.09, 37.05], [3.82, 15.28, 35.1], [1.9, 17.09, 33.19], [3.81, 15.28, 31.3], [1.9, 17.11, 29.43], [3.82, 15.32, 27.56], [1.9, 17.07, 25.61], [3.81, 11.64, 39.05], [1.9, 13.46, 37.05], [3.82, 11.64, 35.1], [1.9, 13.46, 33.19], [3.81, 11.64, 31.3], [1.9, 13.43, 29.38], [3.81, 11.54, 27.45], [1.9, 13.51, 25.71], [3.81, 8.01, 39.05], [1.9, 9.83, 37.05], [3.82, 8.01, 35.1], [1.9, 9.83, 33.19], [3.81, 8.01, 31.3], [1.9, 9.84, 29.44], [3.82, 8.03, 27.62], [1.89, 9.6, 25.55], [3.81, 4.38, 39.05], [1.9, 6.2, 37.05], [3.82, 4.38, 35.1], [1.9, 6.19, 33.19], [3.81, 4.38, 31.3], [1.9, 6.18, 29.46], [3.81, 4.41, 27.55], [1.91, 6.35, 25.64]], "largest_force_eV_per_A": 0.06}, "notes_on_the_results": {"warnings": ["The joined cell has rearranged, moving an atom of Cu in LaCuO₂ by 1.8 Å, and another search could end elsewhere.", "The crystals have begun to react or mix, and the values include that. These atoms have lost at least half of their shortest bonds to their own crystal, and are bonded to the other: 1 Cu of LaCuO₂ (from O to Er) and 1 O of LaCuO₂ (from Cu to Er)."]}, "run_times": ["structure search with the learned potential PET-MAD and D3 (112 atoms): 217 s on 16 vCPUs (AMD EPYC).", "r²SCAN+rVV10 potentials and edges of a bulk crystal in our DFT code (4 atoms): 9 s on 16 vCPUs (Intel Xeon).", "HSE06 band edges of a bulk crystal in our DFT code (4 atoms): 7 s on 16 vCPUs (AMD EPYC).", "r²SCAN+rVV10 relaxation of a slab in our DFT code, 5 runs (40 to 112 atoms): 68 to 1,012 s each on 16 vCPUs (AMD EPYC).", "r²SCAN+rVV10 single point of a slab in our DFT code, 5 runs (40 to 112 atoms): 25 to 415 s each on 16 vCPUs (AMD EPYC)."]}